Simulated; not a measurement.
{"formula": "Cs2Be3S4", "space_group": "Ibam", "property": "effective masses", "method": {"name": "r²SCAN without spin–orbit coupling or phonons, as the bare bands' conductivity masses, averaged over each edge's carriers at 300 K", "program": "The DFT code and BoltzTraP2 26.3.1", "known_error": "In our tests against HSE06 with spin–orbit coupling, r²SCAN's mean masses were 8% off for the electrons of 12 semiconductors and 13% off for the holes of nine, which were mostly too light."}, "notes": ["A carrier's mass is the harmonic mean over directions.", "The distance to the next band is the least at one k-point, among the states within 0.1 eV of the edge.", "Coordinates of k are in the reciprocal axes of the conventional cell.", "The remaining notes are on the crystal's structure and ground state.", "The gap in r²SCAN is typically 20 to 30% too narrow, by our tests."], "structure": {"cell": {"a": 5.35, "b": 10.548, "c": 13.86}, "sites": [["Cs", "8j", 0.2376, 0.3776, 0], ["Be", "4a", 0, 0, 0.25], ["Be", "8g", 0, 0.2645, 0.25], ["S", "16k", 0.2236, 0.1332, 0.1689]], "relaxed_in": "r²SCAN", "starting_structure": "a guess, made by putting other elements into another crystal's structure, and relaxing or resizing it with learned potentials"}, "values": {"electron_mass_mₑ": 0.49, "electron_masses_by_direction_mₑ": {"along b": 0.46, "along a": 0.46, "along c": 0.56}, "electron_density_of_states_mass_mₑ": 0.49, "effective_density_of_conduction_states_at_300_K_per_cm3": 8.5e+18, "conduction_bottom_at": "zone-boundary point k = (0, 0, 1)", "distance_to_the_next_conduction_band_eV": 0.59, "hole_mass_mₑ": 2.0, "hole_masses_by_direction_mₑ": {"along a": 1.2, "along b": 1.6, "along c": 9.1}, "hole_density_of_states_mass_mₑ": 2.1, "effective_density_of_valence_states_at_300_K_per_cm3": 7.4e+19, "valence_top_at": "Γ", "distance_to_the_next_valence_band_eV": 0.03}, "ground_state": {"method": "r²SCAN", "program": "dft", "energy_above_hull_meV_per_atom": 3, "magnetic_order": "none"}, "run_times": {"this_property": ["r²SCAN single point with band energies, 5 runs (18 atoms, 45 k-points): from 9 s (bands at 320 k-points) to 46 s (bands at 260 k-points) on 16 vCPUs, summing to 1.7 min.", "r²SCAN single point with band energies (18 atoms, 45 k-points, bands at 17 k-points): 8 s on 4 vCPUs (AMD EPYC).", "BoltzTraP2, band interpolation and Boltzmann transport (18 atoms, 6 bands, 462 irreducible k-points): 11 s on 4 vCPUs (Intel Xeon).", "Together these used 29 vCPU-minutes."]}}